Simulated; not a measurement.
{"film": "amorphous In–Sn oxide (In:Sn = 9:1)", "defect": "one H in an oxygen vacancy", "series": "Single H atoms in oxygen vacancies in amorphous In–Sn oxide (In:Sn = 9:1), from site to site", "method": "Plane-wave PAW DFT in our DFT code, at the one k-point (¼, ¼, ¼) and at the film's own fixed lattice. r²SCAN found the structures, with the middle of a smooth cutoff at 330 eV in the searches and then at 540 eV. HSE06, DD-PBE0 and HISS are single points at those structures, at 510 eV. DD-PBE0 has 1/ε∞ = 0.242 of exact exchange, by the film's calculated ε∞, and HISS is a double range-separated hybrid. An even number of electrons was relaxed without spin, and then tested for a lower magnetic state in r²SCAN, but in the hybrids only at saddles with a narrow gap. \"HSE06, relaxed\" is no single point, but has each structure converged again in HSE06. At each charge DFT relaxed starting structures about the site, and for a full shell that stayed there a learned potential proposed more. The lowest form at the site was taken, which needn't be the lowest in the cell. Where hops were searched, it then settled, step by step, into any lower minimum that it reaches with its electrons kept, either over less than 0.2 eV or, if that minimum is no hop away, by a way no higher than its lowest hop. Values are for the settled form unless they say otherwise. Only forms with the H on metal were searched, and a hydroxyl beside trapped electrons may lie lower, as one did by 1.1 eV in r²SCAN in a cell of amorphous SnO₂. Further electrons count as the defect's if a metal within 4.2 Å of the H has a good share of them, so their trap may be a new bond beside it. Some starts at −1 moved metals, an O or the H by 1 to 3 Å to make room for one, and how fast such a form arises is unknown. The learned potential followed up only the first round of those starts, and only where that gave a new or lower form. A hop moves an O or H by over 1.5 Å to another site, or changes what an H is bonded to. It keeps any trapped electrons at every minimum and saddle on its way, and in r²SCAN has a barrier back of at least 0.15 eV. Its barrier is r²SCAN's highest saddle over the start, with no zero-point energy or correction for images. Where it has several, those within 0.1 eV of that one were tested too, and some lower ones, as where its prefactor is large. Its rate adds the waiting time over any of them that lengthens the wait by a quarter or more in some method. An untested one may still be the slowest. A rate is along that one way, and counts no time in any minimum but the start. A hop's end may fall further. A single hop may be undone, so these aren't the activation energies of diffusion. Climbing-image nudged elastic bands (NEBs) ran towards the likeliest neighbouring minima. A saddle was sought at each hump, and any that converged was relaxed down both sides, until saddles, or NEBs with no hump, joined the two ends, or a few rounds had run. The lowest hops found are given, with each sort of end in turn. Rates are from harmonic transition-state theory with quantum modes and no thermal expansion, times Skodje and Truhlar's tunnelling factor for a parabolic barrier. A prefactor is one saddle's rate divided by exp(−barrier/kT), so it includes the zero-point energy, which the barrier leaves out. Every method's rate has r²SCAN's prefactor, in which any other mode within 15 cm⁻¹ of zero counts as 15. The modes are the whole cell's, at the lower cutoff. Structures and charges are r²SCAN's. A metal counts as bonded to O and to H within 2.65 and 2.45 Å for In and 2.6 and 2.35 Å for Sn. A bond to O is broken or made if it passes that by 0.15 Å on both sides. Coordinates are in Å from the O, the vacant site, the H or the middle of two H.", "film's_making": "The film is modelled by 6 cubic and periodic cells of 153 atoms, with no surface and no hydrogen of their own. They're fully oxidised (In at +3, Sn at +4), so no cation dopes them, and they have no carriers. A learned potential cooled each from a melt, at 30 K/ps from 1,900 to 700 K, at no pressure. Its cations began mixed at random, and cells so small can't show whether they would separate. 6 more of this film's cells were dropped for beginning to crystallise. r²SCAN relaxed the cells to zero pressure, though a cube keeps a shear stress, mostly of 1 to 2 GPa, and aged them: it put a vacancy (neutral, and +2) or a proton at each O, or a hydride beside each metal atom, relaxed, undid that and relaxed again, and kept forms that were over 0.04 eV lower with no O–O or metal–metal bond. A wider search can still find lower ones. A sputtered or ALD film isn't made so, and its structure may differ.", "known_errors": "A random sample of defects was repeated, across some tens of amorphous oxides of In or Sn with various other cations. At the same structures, 55 r²SCAN barriers differed in VASP by 0.04 eV (root mean square; 5% of their mean). Against the RPA at the same structures, 227 barriers differed by 14% of their mean in r²SCAN, 8% in HSE06, 7% in DD-PBE0 and 18% in HISS (root mean squares). On average r²SCAN's were 7% lower, and HISS's 7% higher. The following tests are of the same methods in amorphous In–Ga–Zn oxides, and not in this film. At 34 sites r²SCAN's search was repeated with twice the effort and another seed. Of their 50 lowest barriers, 37 stayed within 0.05 eV. The rest moved by a median of 24%, and three several-fold, mostly as the defect began in another form. At the full cutoff and with opposite finite differences, 12 hops' r²SCAN prefactors moved by 0.08 of a decade (root mean square; 20%), but the harmonic approximation itself wasn't tested. Converged again in cells eight times as large, in r²SCAN at the lower cutoff, 61 barriers moved by 0.10 eV (root mean square; 12% of their mean), and most where the defect rearranges the film widely. Nine more had saddles whose filled level lay over r²SCAN's conduction edge or within 0.3 eV of it, and at least four of those ionised. Even with their electrons kept at the defect, the nine fell by 25% on average (17% in HSE06 at those structures), and two by over 75%.", "lab_check": "Nothing that this method gives for defects in this film has been checked against measurements. Against six measured amorphous oxides with Sn or Mg, HSE06's gaps were on average 31% too narrow, and HISS's and DD-PBE0's 12 and 15% off (root mean squares). What follows is of the same method in oxides of In, Ga and Zn alone. We found no measured barrier or rate that is known to be this defect's, so these values are unchecked. Models of films' anneals and transistors' drift that were built on like calculations have missed their tests against measurements.", "cell": {"atoms": "In54 Sn6 O93", "side_Å": 12.59, "film's_density_g/cm³": 6.94}, "site": "cell 2, site 69 (In4), an O that was chosen at random, apart from its cell's others", "charges": [{"charge": "+1", "start": {"vacant_O_site_in_the_perfect_film": {"its_metals_(and_how_many_O_each_has)": "In at 2.15 Å (4 O), In at 2.22 Å (6 O), In at 2.25 Å (6 O), In at 2.30 Å (6 O)", "Bader_charge_e": -1.3, "electron's_potential_energy_over_the_mean_at_O_eV": -0.21}, "hydrogen_is": "H on metal", "hydrogen": [{"nearest_O_Å": 2.614, "its_metals": "In at 1.94 Å (5 O), In at 2.26 Å (5 O)", "Bader_charge_e": -0.5}]}, "search": "36 relaxations at neighbouring places, 15 NEBs and 26 saddles", "ionising": "It can give electrons to the conduction band, as it becomes a hydroxyl. In r²SCAN the lowest such way found has its top 0.99 eV over the start. That is only an upper bound, and has no rate, since the band lies well over its true edge at this k-point. That way is lower than any hop that was found at this charge, so in r²SCAN it would probably ionise first.", "hops": [{"hop": "from H on metal to a hydroxyl", "saddles_on_the_way": 1, "H_moves_Å": [2.91], "film's_change": {"furthest_move": "O by 0.53 Å", "move_over_0.5_Å": "1 O", "bonds_broken": "1 In–O"}, "saddle": {"its_unstable_mode_moves_most": "H", "hydrogen": [{"nearest_O_Å": 1.611, "its_metals": "In at 1.76 Å (4 O), In at 2.33 Å (5 O)", "Bader_charge_e": -0.12}], "atoms_within_3.5_Å_of_the_moving_H_xyz": "H 0.00 0.00 0.00; O 0.16 -1.56 0.38; In -0.19 1.14 -1.32; In -0.99 -0.66 2.00; O 0.64 0.73 2.30; O -0.99 -0.95 -2.19; In 1.81 1.89 0.92; O 2.80 0.12 0.55; In -1.39 -2.48 -0.73; O 0.19 2.94 -0.02; In 2.18 -1.91 0.71; O 0.91 0.97 -3.06; O -2.45 -1.94 1.27", "imaginary_wavenumber_cm⁻¹": 662}, "end": {"hydrogen_is": "a hydroxyl", "hydrogen": [{"nearest_O_Å": 0.971, "next_O_Å": 2.03, "between_those_O_Å": 2.68, "nearest_O's_metals": "In at 2.15 Å (5 O), In at 2.28 Å (6 O), In at 2.40 Å (5 O)", "Bader_charge_e": 0.57}], "trapped_electrons": {"of_the_highest_filled_level": "In with 4 O has 25% (and gains 0.82 e), In with 5 O has 8% (and gains 0.20 e)", "closest_of_those_metals": "In–In at 3.26 Å, against 3.27 in the perfect film"}}, "end_over_the_start_eV": {"r²SCAN": -0.01, "HSE06": -0.14, "DD-PBE0": -0.12, "HISS": -0.04, "HSE06, relaxed": -0.14}, "barrier_eV": {"r²SCAN": 1.22, "HSE06": 1.14, "DD-PBE0": 1.15, "HISS": 1.17, "HSE06, relaxed": 1.14}, "barrier's_range_across_methods": {"eV": 0.08, "percent_of_their_mean": 7}, "zero-point_change_eV": 0.01, "rates": {"100 °C": {"prefactor_THz": 5.6, "log10_of_the_rate_per_second": {"r²SCAN": -3.7, "HSE06": -2.6, "DD-PBE0": -2.8, "HISS": -3.0, "HSE06, relaxed": -2.7}, "range_in_decades": 1.1, "H's_rate_over_D's": 1.5}, "250 °C": {"prefactor_THz": 5.6, "log10_of_the_rate_per_second": {"r²SCAN": 1.0, "HSE06": 1.8, "DD-PBE0": 1.7, "HISS": 1.5, "HSE06, relaxed": 1.8}, "range_in_decades": 0.8, "H's_rate_over_D's": 1.4}, "400 °C": {"prefactor_THz": 5.6, "log10_of_the_rate_per_second": {"r²SCAN": 3.6, "HSE06": 4.2, "DD-PBE0": 4.1, "HISS": 4.0, "HSE06, relaxed": 4.2}, "range_in_decades": 0.6, "H's_rate_over_D's": 1.3}}}, {"hop": "H moves among the metals", "saddles_on_the_way": 2, "H_moves_Å": [4.24], "film's_change": {"furthest_move": "In by 0.97 Å", "move_over_0.5_Å": "1 In and 1 O", "bonds_broken": "3 In–O", "bonds_made": "2 In–O"}, "saddle": {"its_unstable_mode_moves_most": "H", "hydrogen": [{"nearest_O_Å": 2.344, "its_metals": "In at 1.79 Å (5 O), In at 2.39 Å (5 O)", "Bader_charge_e": -0.38}], "atoms_within_3.5_Å_of_the_moving_H_xyz": "H 0.00 0.00 0.00; In -1.58 0.84 -0.16; O 1.28 0.42 1.92; O 1.99 0.72 -1.10; In 0.39 -1.51 1.82; O -1.68 -1.01 1.45; O -0.69 1.25 -2.06; In 1.58 -1.25 -1.54; O 1.65 -2.33 0.38; O -2.71 -0.74 -1.06; In 0.14 2.13 2.15; O -0.24 -2.39 -1.88; In 0.96 2.49 -1.53; In 2.98 0.96 0.74; O -1.70 2.48 1.19; In -1.62 -0.97 -2.86", "imaginary_wavenumber_cm⁻¹": 184}, "end": {"hydrogen_is": "H on metal", "hydrogen": [{"nearest_O_Å": 2.312, "its_metals": "In at 1.84 Å (5 O), In at 1.88 Å (5 O)", "Bader_charge_e": -0.44}]}, "end_over_the_start_eV": {"r²SCAN": 1.15, "HSE06": 1.19, "DD-PBE0": 1.19, "HISS": 1.29, "HSE06, relaxed": 1.18}, "barrier_eV": {"r²SCAN": 1.59, "HSE06": 1.63, "DD-PBE0": 1.63, "HISS": 1.78, "HSE06, relaxed": 1.64}, "barrier's_range_across_methods": {"eV": 0.19, "percent_of_their_mean": 11}, "zero-point_change_eV": -0.02, "rates": {"100 °C": {"prefactor_THz": 31.0, "log10_of_the_rate_per_second": {"r²SCAN": -8.0, "HSE06": -8.5, "DD-PBE0": -8.5, "HISS": -10.5, "HSE06, relaxed": -8.6}, "range_in_decades": 2.5, "H's_rate_over_D's": 1.0}, "250 °C": {"prefactor_THz": 32.0, "log10_of_the_rate_per_second": {"r²SCAN": -1.8, "HSE06": -2.2, "DD-PBE0": -2.2, "HISS": -3.6, "HSE06, relaxed": -2.2}, "range_in_decades": 1.8, "H's_rate_over_D's": 1.0}, "400 °C": {"prefactor_THz": 34.0, "log10_of_the_rate_per_second": {"r²SCAN": 1.6, "HSE06": 1.3, "DD-PBE0": 1.4, "HISS": 0.2, "HSE06, relaxed": 1.3}, "range_in_decades": 1.4, "H's_rate_over_D's": 1.1}}}]}], "note_on_the_runs": "A run of rough relaxations has up to four, with the time of all and the steps of the longest.", "run_times": ["rough r²SCAN relaxations of a search, in our DFT code, 9 runs (153 atoms): 442 to 1,762 s each on 4 vCPUs (AMD EPYC, Intel Xeon).", "rough r²SCAN bands, with their saddles and descents, in our DFT code, 15 runs (153 atoms): 832 to 6,532 s each on 4 vCPUs (AMD EPYC, Intel Xeon).", "r²SCAN saddle search and single point, in our DFT code, 3 runs (153 atoms): 234 to 327 s each on 8 vCPUs (Intel Xeon).", "single points in HSE06, DD-PBE0, HISS, with the search for lower states, in our DFT code, 4 runs (153 atoms): 38 to 49 s each on one H100.", "HSE06 saddle search and single point, in our DFT code, 2 runs (153 atoms): 34 to 40 s each on one H100.", "r²SCAN relaxation and single point, in our DFT code, 2 runs (153 atoms): 201 to 210 s each on 8 vCPUs (Intel Xeon).", "HSE06 relaxation and single point, in our DFT code, 2 runs (153 atoms): 21 to 33 s each on one H100.", "the whole cell's rough r²SCAN force constants, by finite differences, in our DFT code, 3 runs (153 atoms): 192 to 230 s each on one H100."]}